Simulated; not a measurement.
{"material": "Fm-3m ScSb(100) on P2₁3 ZrOS(100)", "family": "metals on semiconductors and insulators", "design": {"substrate": "ZrOS", "film": "ScSb", "fit": 1}, "method": "One abrupt interface between two stoichiometric slabs in vacuum, at 0 K, with the film strained to the substrate. Indices are on the axes of each space group's standard setting. Each crystal was relaxed beforehand in r²SCAN+rVV10 in VASP. The learned potential PET-MAD ranked its faces and endings, and with D3 chose the arrangement, and but for magnetic metals and some other magnets set the film's thinning and inner displacements and each slab's far face, which DFT holds as they are. r²SCAN+rVV10 in our DFT code (PAW, 480 eV, dipole correction) relaxed up to 6 Å on each side of the interface, and the same atoms of each slab alone, for up to three pairs of endings. The values are those of the pair with the highest work of separation less the cost of its two cuts, which is the potential's less what the bare slabs gain in DFT. Band edges are those of the unstrained bulk crystals in HSE06, plus any spin–orbit shift from r²SCAN in VASP, lined up by the atoms' potentials in each slab's middle, and followed to the interface along any field there.", "check_against_measurements": {"summary": "The barriers were compared with published measurements on 249 pairs, whatever face was measured and with a pair's two barriers related by its measured gap, and were 0.45 eV off for electrons and 0.53 for holes (root mean square), with the largest misses on wide gaps. Their differences between two substrates under one metal beat predicting none, though for electrons only narrowly without the gaps of over 5 eV, but those between two metals on one substrate didn't: they were 0.44 eV off against 0.38, though 70% of those measured at 0.2 eV or more had the right sign. The works were compared with those of 62 pairs, mostly from liquid drops on ceramics or glass and then raised by 28% (the median by which the solid metals' calculated surface energies exceed their liquids' measured surface tensions), and were 0.76 J/m² too high on average, most of all on nitrides, SiC and diamond, and their differences were worse than predicting none (1.04 against 0.54 J/m²). The dipole is unchecked. Where two metals' barriers were calculated to differ by 0.65 eV or more, the measured difference was typically a third of that, so a ranking of metals is the calculation's, and may not hold in real contacts. The 25 electron barriers that were calculated at 0.6 eV or less, with 1.5 eV or more for holes, were 0.5 eV too low on average. About a fifth of the library was added after this comparison: most of its magnets, ordered alloys and semimetals, every crystal of over 24 atoms, and those with Pr, Nd or a noble gas. Eleven electron barriers with those metals, seven of them Cr's, were then 0.77 eV off, or 0.43 without Cr on BN, which was 2.2 eV too low. Three more were stopped unfinished.", "properties": {"electron barrier": {"bar": "missed, with an error in a change of substrate of 0.63 eV, against a bar of 0.40 and 1.31 for predicting no change", "least_change_taken_as_resolved": "0.65 eV"}, "hole barrier": {"bar": "missed, with an error in a change of substrate of 0.80 eV, against a bar of 0.40 and 1.71 for predicting no change", "least_change_taken_as_resolved": "0.8 eV"}}, "failed": {"a barrier's change between two metals on one substrate": "an error of 0.44 eV, against a bar of 0.40 and 0.38 for predicting no change", "work of separation": "an error in a change of 1.04 J/m², against a bar of 0.45 and 0.54 for predicting no change"}}, "known_limit": "Against measurements of liquid metals on crystals with a gap, this method's works of separation did worse than predicting no change. They are those of ideal, clean faces, and can be many times the measured ones, above all on diamond, SiC and nitrides.", "warnings": ["Nothing tests how far the two crystals would react in time, or whether this interface could be grown. Other faces, endings or oxygen contents can give very different values."], "substrate": {"formula": "ZrOS", "space_group": "P2_13", "lattice_lengths_A": [5.708, 5.708, 5.708], "face": "(100)", "cells_in_the_ending": 1, "outer_planes_before_relaxing": "OS, Zr at 0.5 Å, Zr at 1.4 Å, OS at 1.9 Å", "on_the_relaxed_bare_face": "each element's outermost atom lies at a depth of 0.0 Å for S, 0.1 Å for O and 0.7 Å for Zr", "hse06_gap_eV": 3.48, "r2scan_rvv10_gap_without_spin_orbit_coupling_eV": 2.82, "spin_orbit_coupling_included": true, "bare_ionisation_energy_eV": 6.9, "bare_electron_affinity_eV": 3.42}, "film": {"formula": "ScSb", "space_group": "Fm-3m", "lattice_lengths_A": [5.872, 5.872, 5.872], "face": "(100)", "cells_in_the_ending": 1, "outer_planes_before_relaxing": "ScSb, ScSb at 2.9 Å", "on_the_relaxed_bare_face": "each element's outermost atom lies at a depth of 0.0 Å for Sb and 0.3 Å for Sc", "note": "The lattice lengths are the unstrained crystal's, and the bare levels the strained film's.", "bare_work_function_eV": 4.28}, "fit": "2 cells of ScSb(100) on 1 of ZrOS(100), with [010] along [010], in 32.6 Å² and 58 atoms; the film is strained by −2.8% and −2.8% in the plane and +1.1% along its normal", "values": {"electron_barrier_eV": 1.3, "hole_barrier_eV": 2.18, "work_of_separation_J_per_m2": 1.48, "shortest_distance_across_A": 2.06, "interface_dipole_eV": -0.44}, "standard_errors": {}, "definitions": {"electron_barrier_eV": "The substrate's conduction edge less the Fermi level.", "hole_barrier_eV": "The Fermi level less the substrate's valence edge.", "work_of_separation_J_per_m2": "The energy to part the interface into two relaxed slabs, with the film still strained.", "shortest_distance_across_A": "The shortest distance between an atom of the substrate and one of the film.", "interface_dipole_eV": "How far joining raises the film's levels against the substrate's, from where a common vacuum level puts them."}, "search": ["the learned potential PET-MAD, with D3's dispersion, relaxed 30 placings of 3 pairs of endings, and has a work of separation of 1.55 J/m² for this one", "ZrOS ends, before relaxing and in one cell of its face, in OS, Zr at 0.5 Å, Zr at 1.4 Å, OS at 1.9 Å", "ScSb ends, before relaxing and in one cell of its face, in ScSb, ScSb at 2.9 Å"], "other_endings": ["in the same DFT with ZrOS ending in Zr, OS at 0.5 Å, OS at 1.5 Å, Zr at 2.0 Å, which ranks 0.21 J/m² behind: electron barrier 1.12 eV, hole barrier 2.36 eV, dipole +1.01 eV and work of separation 1.38 J/m², with a bare ionisation energy of 5.62 eV for ZrOS and Sc–O nearest across (its joined cell's furthest atom, of O, moved 0.64 Å)", "in the same DFT with ZrOS ending in S, O at 1.0 Å, Zr at 1.5 Å, Zr at 2.3 Å, which ranks 0.79 J/m² behind: electron barrier 0.48 eV, hole barrier 3.01 eV, dipole −0.44 eV and work of separation 0.69 J/m², with a bare ionisation energy of 7.72 eV for ZrOS and Sc–O nearest across (its joined cell's furthest atom, of Sc, moved 0.95 Å)"], "bonding": "shortest distance across 2.06 Å (Sc–O, the film's atom first); contacts within 1.17 times their covalent radii and 0.7 Å of both atoms' shortest: Sc–O 3.1 per nm² at 2.06 Å, Sc–S 3.1 per nm² at 2.49 Å, Sb–Zr 9.2 per nm² at 3.01–3.58 Å", "structure": {"cell_A": [[5.708, 0.0, 0.0], [0.0, 5.708, 0.0], [0.0, 0.0, 43.2]], "symbols": "S O Zr Zr O S S O Zr Zr O S S O Zr Zr O S S O Zr Zr O S S O Zr Zr O S S O Zr Zr O S S O Zr Zr O S Sc Sb Sc Sb Sc Sb Sc Sb Sc Sb Sc Sb Sc Sb Sc Sb", "substrate_atoms": 42, "positions_from_the_learned_potential_A": [[2.58, 2.35, 6.53], [5.41, 3.29, 6.69], [1.19, 4.28, 7.37], [4.66, 1.9, 7.92], [0.55, 0.47, 8.19], [3.43, 5.22, 8.44], [0.51, 3.27, 9.53], [3.44, 2.31, 9.54], [1.83, 0.99, 9.83], [3.85, 3.9, 10.8], [2.3, 5.19, 11.21], [5.26, 0.46, 11.28], [2.38, 2.38, 12.25], [5.17, 3.39, 12.32], [1.02, 4.69, 12.8], [4.69, 1.83, 13.61], [0.54, 0.54, 14.09], [3.33, 5.24, 14.16], [0.47, 3.33, 15.1], [3.39, 2.31, 15.17], [1.83, 1.02, 15.65], [3.88, 3.88, 16.46], [2.31, 5.17, 16.95], [5.24, 0.47, 17.01], [2.38, 2.38, 17.96], [5.17, 3.39, 18.03], [1.02, 4.69, 18.51], [4.69, 1.83, 19.32], [0.54, 0.54, 19.8], [3.33, 5.24, 19.87], [0.46, 3.32, 20.82], [3.4, 2.33, 20.91], [1.83, 1.05, 21.32], [3.88, 3.88, 22.21], [2.24, 5.14, 22.58], [5.22, 0.45, 22.67], [2.35, 2.34, 23.68], [5.28, 3.33, 23.76], [1.05, 4.76, 24.22], [4.6, 1.74, 24.84], [0.51, 0.71, 25.47], [3.4, 4.99, 25.27], [3.58, 1.29, 36.31], [3.58, 4.14, 36.67], [3.58, 4.14, 33.57], [3.58, 1.29, 33.46], [3.6, 1.31, 30.55], [3.57, 4.17, 30.61], [3.52, 4.32, 27.66], [3.61, 1.48, 27.67], [0.73, 4.14, 36.31], [0.73, 1.29, 36.67], [0.73, 1.28, 33.57], [0.73, 4.14, 33.46], [0.71, 4.12, 30.48], [0.74, 1.26, 30.55], [0.77, 1.01, 27.49], [0.67, 3.88, 27.51]], "relaxed_positions_A": [[2.58, 2.35, 6.53], [5.41, 3.29, 6.69], [1.19, 4.28, 7.37], [4.66, 1.9, 7.92], [0.55, 0.47, 8.19], [3.43, 5.22, 8.44], [0.51, 3.27, 9.53], [3.44, 2.31, 9.54], [1.83, 0.99, 9.83], [3.85, 3.9, 10.8], [2.3, 5.19, 11.21], [5.26, 0.46, 11.28], [2.38, 2.38, 12.25], [5.17, 3.39, 12.32], [1.02, 4.69, 12.8], [4.69, 1.83, 13.61], [0.54, 0.54, 14.09], [3.33, 5.24, 14.16], [0.47, 3.33, 15.1], [3.39, 2.31, 15.17], [1.83, 1.02, 15.65], [3.88, 3.88, 16.46], [2.31, 5.17, 16.95], [5.24, 0.47, 17.01], [2.38, 2.38, 17.96], [5.17, 3.39, 18.03], [1.02, 4.69, 18.51], [4.69, 1.83, 19.32], [0.54, 0.54, 19.8], [3.33, 5.24, 19.87], [0.47, 3.33, 20.8], [3.41, 2.33, 20.91], [1.85, 1.04, 21.33], [3.89, 3.88, 22.24], [2.25, 5.13, 22.57], [5.23, 0.46, 22.68], [2.38, 2.33, 23.68], [5.33, 3.33, 23.74], [1.06, 4.77, 24.24], [4.64, 1.77, 24.87], [0.51, 0.67, 25.49], [3.43, 4.98, 25.23], [3.51, 1.17, 36.27], [3.51, 4.03, 36.63], [3.51, 4.02, 33.53], [3.51, 1.17, 33.43], [3.53, 1.18, 30.52], [3.5, 4.05, 30.56], [3.42, 4.21, 27.6], [3.52, 1.38, 27.64], [0.65, 4.03, 36.27], [0.65, 1.17, 36.63], [0.65, 1.17, 33.53], [0.65, 4.02, 33.43], [0.64, 3.99, 30.44], [0.67, 1.13, 30.54], [0.68, 0.91, 27.53], [0.57, 3.76, 27.36]], "largest_force_eV_per_A": 0.04}, "run_times": ["structure search with the learned potential PET-MAD and D3 (58 atoms): 116 s on 16 vCPUs (AMD EPYC).", "r²SCAN+rVV10 potentials and edges of a bulk crystal in our DFT code (12 atoms): 5 s on 16 vCPUs (AMD EPYC).", "HSE06 band edges of a bulk crystal in our DFT code (12 atoms): 12 s on 16 vCPUs (AMD EPYC).", "r²SCAN+rVV10 relaxation of a slab in our DFT code, 7 runs (16 to 58 atoms): 40 to 263 s each on 16 vCPUs (AMD EPYC, Intel Xeon).", "r²SCAN+rVV10 single point of a slab in our DFT code, 7 runs (16 to 58 atoms): 15 to 105 s each on 16 vCPUs (AMD EPYC, Intel Xeon)."]}